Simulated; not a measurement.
{"material": "R-3m Ti₅Al₂C₃(0001) on Pmc2₁ ScAlN₂(010) [wurtzite (10-10)]", "family": "metals on semiconductors and insulators", "design": {"substrate": "ScAlN2", "film": "Ti5Al2C3", "fit": 1}, "method": "One abrupt interface between two stoichiometric slabs in vacuum, at 0 K, with the film strained to the substrate. Indices are on the axes of each space group's standard setting. Each crystal was relaxed beforehand in r²SCAN+rVV10 in VASP. The learned potential PET-MAD ranked its faces and endings, and with D3 chose the arrangement, and but for magnetic metals and some other magnets set the film's thinning and inner displacements and each slab's far face, which DFT holds as they are. r²SCAN+rVV10 in our DFT code (PAW, 480 eV, dipole correction) relaxed up to 6 Å on each side of the interface, and the same atoms of each slab alone, for up to three pairs of endings. The values are those of the pair with the highest work of separation less the cost of its two cuts, which is the potential's less what the bare slabs gain in DFT. Band edges are those of the unstrained bulk crystals in HSE06, plus any spin–orbit shift from r²SCAN in VASP, lined up by the atoms' potentials in each slab's middle, and followed to the interface along any field there.", "check_against_measurements": {"summary": "The barriers were compared with published measurements on 249 pairs, whatever face was measured and with a pair's two barriers related by its measured gap, and were 0.45 eV off for electrons and 0.53 for holes (root mean square), with the largest misses on wide gaps. Their differences between two substrates under one metal beat predicting none, though for electrons only narrowly without the gaps of over 5 eV, but those between two metals on one substrate didn't: they were 0.44 eV off against 0.38, though 70% of those measured at 0.2 eV or more had the right sign. The works were compared with those of 62 pairs, mostly from liquid drops on ceramics or glass and then raised by 28% (the median by which the solid metals' calculated surface energies exceed their liquids' measured surface tensions), and were 0.76 J/m² too high on average, most of all on nitrides, SiC and diamond, and their differences were worse than predicting none (1.04 against 0.54 J/m²). The dipole is unchecked. Where two metals' barriers were calculated to differ by 0.65 eV or more, the measured difference was typically a third of that, so a ranking of metals is the calculation's, and may not hold in real contacts. The 25 electron barriers that were calculated at 0.6 eV or less, with 1.5 eV or more for holes, were 0.5 eV too low on average. About a fifth of the library was added after this comparison: most of its magnets, ordered alloys and semimetals, every crystal of over 24 atoms, and those with Pr, Nd or a noble gas. Eleven electron barriers with those metals, seven of them Cr's, were then 0.77 eV off, or 0.43 without Cr on BN, which was 2.2 eV too low. Three more were stopped unfinished.", "properties": {"electron barrier": {"bar": "missed, with an error in a change of substrate of 0.63 eV, against a bar of 0.40 and 1.31 for predicting no change", "least_change_taken_as_resolved": "0.65 eV"}, "hole barrier": {"bar": "missed, with an error in a change of substrate of 0.80 eV, against a bar of 0.40 and 1.71 for predicting no change", "least_change_taken_as_resolved": "0.8 eV"}}, "failed": {"a barrier's change between two metals on one substrate": "an error of 0.44 eV, against a bar of 0.40 and 0.38 for predicting no change", "work of separation": "an error in a change of 1.04 J/m², against a bar of 0.45 and 0.54 for predicting no change"}}, "known_limit": "Against measurements of liquid metals on crystals with a gap, this method's works of separation did worse than predicting no change. They are those of ideal, clean faces, and can be many times the measured ones, above all on diamond, SiC and nitrides.", "warnings": ["Under this face, ScAlN₂'s ordered cell has planes with unlike shares of Sc and Al, where a random alloy's are alike. So its bare levels and the values belong to this ordering and ending, and needn't be the alloy's.", "ScAlN₂ is a small ordered cell, which stands for a crystal whose mixed atoms are usually disordered. Its gap and band edges may differ from a random one's by a few tenths of an eV.", "Nothing tests how far the two crystals would react in time, or whether this interface could be grown. Other faces, endings or oxygen contents can give very different values."], "substrate": {"formula": "ScAlN2", "space_group": "Pmc2_1", "lattice_lengths_A": [3.322, 5.916, 4.934], "face": "(010)", "cells_in_the_ending": 1, "outer_planes_before_relaxing": "ScN, AlN at 1.0 Å, AlN at 2.8 Å", "on_the_relaxed_bare_face": "each element's outermost atom lies at a depth of 0.0 Å for Sc, 0.0 Å for N and 0.9 Å for Al", "hse06_gap_eV": 4.21, "r2scan_rvv10_gap_without_spin_orbit_coupling_eV": 3.37, "spin_orbit_coupling_included": false, "bare_ionisation_energy_eV": 4.51, "bare_electron_affinity_eV": 0.3}, "film": {"formula": "Ti5Al2C3", "space_group": "R-3m", "lattice_lengths_A": [3.061, 3.061, 48.44], "face": "(0001)", "cells_in_the_ending": 1, "outer_planes_before_relaxing": "Ti, C at 1.1 Å, Ti at 2.4 Å", "on_the_relaxed_bare_face": "each element's outermost atom lies at a depth of 0.0 Å for Ti, 1.0 Å for C and 7.0 Å for Al", "note": "The lattice lengths are the unstrained crystal's, and the bare levels the strained film's.", "bare_work_function_eV": 4.8}, "fit": "10 cells of Ti₅Al₂C₃(0001) on 5 of ScAlN₂(010), with [4-510] along [201], in 81.9 Å² and 260 atoms; the film is strained by +2.9% and −1.8% in the plane and −0.2% along its normal", "values": {"electron_barrier_eV": 1.49, "hole_barrier_eV": 2.72, "work_of_separation_J_per_m2": 2.32, "shortest_distance_across_A": 2.15, "interface_dipole_eV": 3.01}, "standard_errors": {}, "definitions": {"electron_barrier_eV": "The substrate's conduction edge less the Fermi level.", "hole_barrier_eV": "The Fermi level less the substrate's valence edge.", "work_of_separation_J_per_m2": "The energy to part the interface into two relaxed slabs, with the film still strained.", "shortest_distance_across_A": "The shortest distance between an atom of the substrate and one of the film.", "interface_dipole_eV": "How far joining raises the film's levels against the substrate's, from where a common vacuum level puts them."}, "search": ["the learned potential PET-MAD, with D3's dispersion, relaxed 48 placings of 3 pairs of endings, and has a work of separation of 2.80 J/m² for this one", "ScAlN₂ ends, before relaxing and in one cell of its face, in ScN, AlN at 1.0 Å, AlN at 2.8 Å", "Ti₅Al₂C₃ ends, before relaxing and in one cell of its face, in Ti, C at 1.1 Å, Ti at 2.4 Å", "ScAlN₂'s indices are on its ordered cell's axes, and its (010) is the (10-10) face of its parent wurtzite"], "other_endings": ["in the same DFT with Ti₅Al₂C₃ ending in Al, Ti at 2.3 Å, which ranks 0.24 J/m² behind: electron barrier 1.61 eV, hole barrier 2.59 eV, dipole +2.47 eV and work of separation 2.11 J/m², with a bare work function of 4.38 eV for Ti₅Al₂C₃ and Al–N nearest across (its joined cell's furthest atom, of Al, moved 1.53 Å; less sure, for a rearranged joined cell)", "in the same DFT with Ti₅Al₂C₃ ending in Al, Ti at 2.3 Å, which ranks 0.25 J/m² behind: electron barrier 1.60 eV, hole barrier 2.61 eV, dipole +2.42 eV and work of separation 2.08 J/m², with a bare work function of 4.33 eV for Ti₅Al₂C₃ and Al–N nearest across (its joined cell's furthest atom, of Al, moved 1.55 Å; less sure, for a rearranged joined cell)"], "bonding": "shortest distance across 2.15 Å (Ti–N, the film's atom first); contacts within 1.17 times their covalent radii and 0.7 Å of both atoms' shortest: Ti–N 7.3 per nm² at 2.15–2.70 Å, Ti–Sc 12.2 per nm² at 2.67–3.34 Å, Ti–Al 2.4 per nm² at 3.05–3.21 Å", "structure": {"cell_A": [[-6.643, 4.934, 0.0], [-3.322, -9.868, 0.0], [0.0, 0.0, 51.2]], "symbols": "Sc N Al N N Al N Sc Sc N Al N N Al N Sc Sc N Al N N Al N Sc Sc N Al N N Al N Sc Sc N Al N N Al N Sc Sc N Al N N Al N Sc Sc N Al N N Al N Sc Sc N Al N N Al N Sc Sc N Al N N Al N Sc Sc N Al N N Al N Sc Sc N Al N N Al N Sc Sc N Al N N Al N Sc Sc N Al N N Al N Sc Sc N Al N N Al N Sc Sc N Al N N Al N Sc Sc N Al N N Al N Sc Sc N Al N N Al N Sc Sc N Al N N Al N Sc Sc N Al N N Al N Sc Sc N Al N N Al N Sc Al Ti C Ti Al Ti C Ti C Ti Al Ti C Ti Al Ti C Ti C Ti Al Ti C Ti Al Ti C Ti C Ti Al Ti C Ti Al Ti C Ti C Ti Al Ti C Ti Al Ti C Ti C Ti Al Ti C Ti Al Ti C Ti C Ti Al Ti C Ti Al Ti C Ti C Ti Al Ti C Ti Al Ti C Ti C Ti Al Ti C Ti Al Ti C Ti C Ti Al Ti C Ti Al Ti C Ti C Ti", "substrate_atoms": 160, "positions_from_the_learned_potential_A": [[-6.65, -4.96, 6.87], [-6.65, -2.07, 6.9], [-4.99, -2.5, 7.74], [-4.99, -4.42, 7.88], [-4.99, -1.96, 9.55], [-4.99, -0.09, 9.67], [-6.65, -4.63, 10.57], [-6.65, -2.46, 10.62], [-6.64, -4.93, 12.69], [-6.64, -2.16, 12.74], [-4.98, -2.56, 13.67], [-4.98, -4.44, 13.78], [-4.98, -1.97, 15.44], [-4.98, -0.09, 15.56], [-6.64, -4.63, 16.48], [-6.64, -2.46, 16.53], [-6.64, -4.93, 18.61], [-6.64, -2.16, 18.65], [-4.98, -2.56, 19.58], [-4.98, -4.44, 19.7], [-4.98, -1.97, 21.35], [-4.98, -0.09, 21.47], [-6.64, -4.63, 22.4], [-6.64, -2.46, 22.45], [-6.61, -4.91, 24.52], [-6.62, -2.14, 24.55], [-4.98, -2.51, 25.45], [-4.96, -4.39, 25.72], [-4.99, -1.86, 27.22], [-4.99, -0.0, 27.48], [-6.63, -4.87, 28.41], [-6.57, -2.71, 28.13], [-6.65, -0.03, 6.87], [-6.65, 2.86, 6.9], [-4.99, 2.43, 7.74], [-4.99, 0.51, 7.88], [-4.99, 2.97, 9.55], [-8.31, -5.02, 9.67], [-6.65, 0.31, 10.57], [-6.65, 2.47, 10.62], [-6.64, 0.0, 12.69], [-6.64, 2.77, 12.74], [-4.98, 2.38, 13.67], [-4.98, 0.5, 13.78], [-4.98, 2.96, 15.44], [-8.3, -5.03, 15.56], [-6.64, 0.31, 16.48], [-6.64, 2.47, 16.53], [-6.64, 0.0, 18.61], [-6.64, 2.77, 18.65], [-4.98, 2.38, 19.58], [-4.98, 0.5, 19.7], [-4.98, 2.96, 21.35], [-8.3, -5.03, 21.47], [-6.64, 0.31, 22.4], [-6.64, 2.47, 22.45], [-6.64, 0.02, 24.52], [-6.66, 2.77, 24.55], [-4.99, 2.37, 25.4], [-4.99, 0.5, 25.66], [-5.04, 2.98, 27.13], [-8.32, -5.06, 27.36], [-6.62, 0.43, 28.68], [-6.73, 2.66, 28.19], [-3.33, -4.96, 6.87], [-3.33, -2.07, 6.9], [-1.67, -2.5, 7.74], [-1.67, -4.42, 7.88], [-1.67, -1.96, 9.55], [-1.67, -0.09, 9.67], [-3.33, -4.63, 10.57], [-3.33, -2.46, 10.62], [-3.32, -4.93, 12.69], [-3.32, -2.16, 12.74], [-1.66, -2.56, 13.67], [-1.66, -4.44, 13.78], [-1.66, -1.97, 15.44], [-1.66, -0.09, 15.56], [-3.32, -4.63, 16.48], [-3.32, -2.46, 16.53], [-3.32, -4.93, 18.61], [-3.32, -2.16, 18.65], [-1.66, -2.56, 19.58], [-1.66, -4.44, 19.7], [-1.66, -1.97, 21.35], [-1.66, -0.09, 21.47], [-3.32, -4.63, 22.4], [-3.32, -2.46, 22.45], [-3.31, -4.9, 24.53], [-3.32, -2.17, 24.56], [-1.66, -2.54, 25.43], [-1.64, -4.41, 25.7], [-1.75, -1.88, 27.16], [-1.74, -0.03, 27.4], [-3.28, -4.8, 28.47], [-3.35, -2.66, 28.11], [-3.33, -0.03, 6.87], [-6.65, -7.01, 6.9], [-4.99, -7.44, 7.74], [-1.67, 0.51, 7.88], [-4.99, -6.9, 9.55], [-4.99, -5.02, 9.67], [-3.33, 0.31, 10.57], [-6.65, -7.4, 10.62], [-3.32, 0.0, 12.69], [-6.64, -7.09, 12.74], [-4.98, -7.49, 13.67], [-1.66, 0.5, 13.78], [-4.98, -6.9, 15.44], [-4.98, -5.03, 15.56], [-3.32, 0.31, 16.48], [-6.64, -7.4, 16.53], [-3.32, 0.0, 18.61], [-6.64, -7.09, 18.65], [-4.98, -7.49, 19.58], [-1.66, 0.5, 19.7], [-4.98, -6.9, 21.35], [-4.98, -5.03, 21.47], [-3.32, 0.31, 22.4], [-6.64, -7.4, 22.45], [-3.34, -0.01, 24.5], [-6.64, -7.07, 24.56], [-4.96, -7.51, 25.39], [-1.67, 0.5, 25.59], [-4.91, -6.96, 27.16], [-4.91, -5.15, 27.43], [-3.34, 0.44, 28.46], [-6.66, -7.31, 28.11], [-6.65, 4.9, 6.87], [-3.33, -7.01, 6.9], [-8.31, -2.5, 7.74], [-8.31, -4.42, 7.88], [-8.31, -1.96, 9.55], [-8.31, -0.09, 9.67], [-3.33, -9.56, 10.57], [-3.33, -7.4, 10.62], [-3.32, -9.86, 12.69], [-3.32, -7.09, 12.74], [-8.3, -2.56, 13.67], [-8.3, -4.44, 13.78], [-8.3, -1.97, 15.44], [-8.3, -0.09, 15.56], [-3.32, -9.56, 16.48], [-3.32, -7.4, 16.53], [-3.32, -9.86, 18.61], [-3.32, -7.09, 18.65], [-8.3, -2.56, 19.58], [-8.3, -4.44, 19.7], [-8.3, -1.97, 21.35], [-8.3, -0.09, 21.47], [-3.32, -9.56, 22.4], [-3.32, -7.4, 22.45], [-6.64, 4.93, 24.5], [-3.3, -7.06, 24.55], [-8.28, -2.54, 25.41], [-8.29, -4.41, 25.62], [-8.2, -1.96, 27.18], [-8.21, -0.13, 27.46], [-3.34, -9.66, 28.32], [-3.23, -7.5, 28.16], [-6.61, -4.18, 44.33], [-5.37, -5.47, 42.1], [-4.82, -3.81, 40.95], [-6.59, -4.14, 39.81], [-5.36, -5.45, 37.56], [-6.58, -4.14, 35.28], [-4.81, -3.82, 34.22], [-5.37, -5.46, 32.93], [-6.56, -4.15, 31.65], [-4.79, -3.83, 30.55], [-2.95, -8.12, 44.33], [-8.36, -4.48, 42.1], [-7.8, -2.83, 40.95], [-2.93, -8.09, 39.81], [-8.35, -4.46, 37.56], [-2.92, -8.09, 35.28], [-7.8, -2.83, 34.22], [-8.37, -4.5, 32.93], [-2.96, -8.12, 31.67], [-7.84, -2.83, 30.72], [-7.27, -1.21, 44.33], [-6.04, -2.51, 42.1], [-5.48, -0.85, 40.95], [-7.25, -1.18, 39.81], [-6.02, -2.49, 37.56], [-7.24, -1.18, 35.28], [-5.47, -0.86, 34.22], [-6.01, -2.5, 32.92], [-7.27, -1.16, 31.63], [-5.59, -0.88, 30.48], [-4.95, 0.76, 44.33], [-3.71, -0.53, 42.1], [-3.15, 1.12, 40.95], [-4.92, 0.79, 39.81], [-3.7, -0.51, 37.56], [-4.92, 0.8, 35.28], [-3.15, 1.11, 34.21], [-3.72, -0.54, 32.92], [-4.89, 0.72, 31.6], [-3.15, 1.06, 30.51], [-5.94, -7.14, 44.33], [-4.71, -8.43, 42.1], [-4.15, -6.78, 40.95], [-5.92, -7.1, 39.81], [-4.69, -8.41, 37.56], [-5.91, -7.1, 35.28], [-4.15, -6.78, 34.22], [-4.71, -8.43, 32.92], [-5.94, -7.12, 31.65], [-4.17, -6.77, 30.71], [-3.62, -5.16, 44.33], [-2.38, -6.45, 42.1], [-1.83, -4.8, 40.95], [-3.6, -5.13, 39.81], [-2.37, -6.43, 37.56], [-3.59, -5.13, 35.28], [-1.82, -4.8, 34.22], [-2.37, -6.43, 32.94], [-3.58, -5.11, 31.64], [-1.86, -4.78, 30.39], [-1.29, -3.19, 44.33], [-6.7, 0.45, 42.1], [-6.14, 2.11, 40.95], [-1.27, -3.15, 39.81], [-6.69, 0.47, 37.56], [-1.26, -3.15, 35.28], [-6.14, 2.1, 34.21], [-6.7, 0.44, 32.92], [-1.28, -3.2, 31.65], [-6.14, 1.99, 30.66], [-5.61, 3.72, 44.33], [-4.37, 2.43, 42.1], [-7.14, -5.79, 40.95], [-5.59, 3.75, 39.81], [-4.36, 2.45, 37.56], [-5.58, 3.76, 35.28], [-7.14, -5.8, 34.22], [-4.36, 2.43, 32.9], [-5.57, 3.74, 31.57], [-7.09, -5.77, 30.54], [-4.28, -2.2, 44.33], [-3.05, -3.49, 42.1], [-2.49, -1.84, 40.95], [-4.26, -2.17, 39.81], [-3.03, -3.47, 37.56], [-4.25, -2.17, 35.28], [-2.48, -1.84, 34.21], [-3.04, -3.49, 32.93], [-4.28, -2.18, 31.63], [-2.46, -1.86, 30.7], [-1.96, -0.23, 44.33], [-0.72, -1.52, 42.1], [-3.49, -9.74, 40.95], [-1.93, -0.19, 39.81], [-0.71, -1.5, 37.56], [-1.93, -0.19, 35.28], [-3.48, -9.74, 34.21], [-0.69, -1.52, 32.92], [-1.9, -0.18, 31.6], [-0.14, 0.1, 30.43]], "relaxed_positions_A": [[-6.65, -4.96, 6.87], [-6.65, -2.07, 6.9], [-4.99, -2.5, 7.74], [-4.99, -4.42, 7.88], [-4.99, -1.96, 9.55], [-4.99, -0.09, 9.67], [-6.65, -4.63, 10.57], [-6.65, -2.46, 10.62], [-6.64, -4.93, 12.69], [-6.64, -2.16, 12.74], [-4.98, -2.56, 13.67], [-4.98, -4.44, 13.78], [-4.98, -1.97, 15.44], [-4.98, -0.09, 15.56], [-6.64, -4.63, 16.48], [-6.64, -2.46, 16.53], [-6.64, -4.93, 18.61], [-6.64, -2.16, 18.65], [-4.98, -2.56, 19.58], [-4.98, -4.44, 19.7], [-4.98, -1.97, 21.35], [-4.98, -0.09, 21.47], [-6.64, -4.63, 22.4], [-6.64, -2.46, 22.45], [-6.62, -4.93, 24.54], [-6.62, -2.15, 24.53], [-4.98, -2.54, 25.46], [-4.97, -4.42, 25.69], [-4.98, -1.91, 27.2], [-4.98, -0.07, 27.53], [-6.64, -4.81, 28.45], [-6.58, -2.64, 28.18], [-6.65, -0.03, 6.87], [-6.65, 2.86, 6.9], [-4.99, 2.43, 7.74], [-4.99, 0.51, 7.88], [-4.99, 2.97, 9.55], [-8.31, -5.02, 9.67], [-6.65, 0.31, 10.57], [-6.65, 2.47, 10.62], [-6.64, 0.0, 12.69], [-6.64, 2.77, 12.74], [-4.98, 2.38, 13.67], [-4.98, 0.5, 13.78], [-4.98, 2.96, 15.44], [-8.3, -5.03, 15.56], [-6.64, 0.31, 16.48], [-6.64, 2.47, 16.53], [-6.64, 0.0, 18.61], [-6.64, 2.77, 18.65], [-4.98, 2.38, 19.58], [-4.98, 0.5, 19.7], [-4.98, 2.96, 21.35], [-8.3, -5.03, 21.47], [-6.64, 0.31, 22.4], [-6.64, 2.47, 22.45], [-6.64, 0.01, 24.55], [-6.65, 2.76, 24.53], [-4.98, 2.36, 25.42], [-4.98, 0.48, 25.68], [-5.0, 2.98, 27.12], [-8.3, -5.06, 27.4], [-6.61, 0.36, 28.62], [-6.69, 2.61, 28.18], [-3.33, -4.96, 6.87], [-3.33, -2.07, 6.9], [-1.67, -2.5, 7.74], [-1.67, -4.42, 7.88], [-1.67, -1.96, 9.55], [-1.67, -0.09, 9.67], [-3.33, -4.63, 10.57], [-3.33, -2.46, 10.62], [-3.32, -4.93, 12.69], [-3.32, -2.16, 12.74], [-1.66, -2.56, 13.67], [-1.66, -4.44, 13.78], [-1.66, -1.97, 15.44], [-1.66, -0.09, 15.56], [-3.32, -4.63, 16.48], [-3.32, -2.46, 16.53], [-3.32, -4.93, 18.61], [-3.32, -2.16, 18.65], [-1.66, -2.56, 19.58], [-1.66, -4.44, 19.7], [-1.66, -1.97, 21.35], [-1.66, -0.09, 21.47], [-3.32, -4.63, 22.4], [-3.32, -2.46, 22.45], [-3.31, -4.91, 24.56], [-3.32, -2.18, 24.54], [-1.66, -2.56, 25.45], [-1.64, -4.44, 25.71], [-1.72, -1.91, 27.16], [-1.72, -0.07, 27.46], [-3.31, -4.8, 28.48], [-3.33, -2.67, 28.13], [-3.33, -0.03, 6.87], [-6.65, -7.01, 6.9], [-4.99, -7.44, 7.74], [-1.67, 0.51, 7.88], [-4.99, -6.9, 9.55], [-4.99, -5.02, 9.67], [-3.33, 0.31, 10.57], [-6.65, -7.4, 10.62], [-3.32, 0.0, 12.69], [-6.64, -7.09, 12.74], [-4.98, -7.49, 13.67], [-1.66, 0.5, 13.78], [-4.98, -6.9, 15.44], [-4.98, -5.03, 15.56], [-3.32, 0.31, 16.48], [-6.64, -7.4, 16.53], [-3.32, 0.0, 18.61], [-6.64, -7.09, 18.65], [-4.98, -7.49, 19.58], [-1.66, 0.5, 19.7], [-4.98, -6.9, 21.35], [-4.98, -5.03, 21.47], [-3.32, 0.31, 22.4], [-6.64, -7.4, 22.45], [-3.33, -0.01, 24.53], [-6.64, -7.09, 24.53], [-4.97, -7.51, 25.41], [-1.67, 0.48, 25.62], [-4.95, -6.95, 27.14], [-4.95, -5.14, 27.47], [-3.32, 0.35, 28.53], [-6.66, -7.35, 28.16], [-6.65, 4.9, 6.87], [-3.33, -7.01, 6.9], [-8.31, -2.5, 7.74], [-8.31, -4.42, 7.88], [-8.31, -1.96, 9.55], [-8.31, -0.09, 9.67], [-3.33, -9.56, 10.57], [-3.33, -7.4, 10.62], [-3.32, -9.86, 12.69], [-3.32, -7.09, 12.74], [-8.3, -2.56, 13.67], [-8.3, -4.44, 13.78], [-8.3, -1.97, 15.44], [-8.3, -0.09, 15.56], [-3.32, -9.56, 16.48], [-3.32, -7.4, 16.53], [-3.32, -9.86, 18.61], [-3.32, -7.09, 18.65], [-8.3, -2.56, 19.58], [-8.3, -4.44, 19.7], [-8.3, -1.97, 21.35], [-8.3, -0.09, 21.47], [-3.32, -9.56, 22.4], [-3.32, -7.4, 22.45], [-6.64, 4.92, 24.53], [-3.3, -7.08, 24.54], [-8.28, -2.55, 25.43], [-8.29, -4.43, 25.61], [-8.23, -1.99, 27.18], [-8.23, -0.17, 27.51], [-3.31, -9.65, 28.35], [-3.28, -7.5, 28.17], [-6.61, -4.11, 44.41], [-5.38, -5.4, 42.19], [-4.82, -3.75, 41.03], [-6.59, -4.08, 39.89], [-5.37, -5.38, 37.65], [-6.59, -4.08, 35.36], [-4.82, -3.75, 34.3], [-5.37, -5.39, 33.01], [-6.58, -4.09, 31.71], [-4.81, -3.72, 30.65], [-2.96, -8.06, 44.41], [-8.37, -4.42, 42.19], [-7.81, -2.76, 41.03], [-2.94, -8.02, 39.89], [-8.36, -4.4, 37.65], [-2.93, -8.02, 35.36], [-7.81, -2.77, 34.3], [-8.37, -4.43, 33.0], [-2.96, -8.05, 31.74], [-7.84, -2.77, 30.78], [-7.28, -1.15, 44.41], [-6.04, -2.44, 42.19], [-5.49, -0.79, 41.03], [-7.26, -1.12, 39.89], [-6.03, -2.42, 37.65], [-7.25, -1.11, 35.36], [-5.48, -0.79, 34.29], [-6.03, -2.43, 33.02], [-7.28, -1.1, 31.7], [-5.57, -0.82, 30.59], [-4.95, 0.82, 44.41], [-3.72, -0.47, 42.19], [-3.16, 1.18, 41.03], [-4.93, 0.86, 39.89], [-3.7, -0.45, 37.65], [-4.92, 0.86, 35.36], [-3.16, 1.18, 34.29], [-3.72, -0.47, 33.0], [-4.92, 0.81, 31.68], [-3.15, 1.16, 30.61], [-5.95, -7.07, 44.41], [-4.71, -8.36, 42.19], [-4.16, -6.71, 41.03], [-5.93, -7.04, 39.89], [-4.7, -8.34, 37.65], [-5.92, -7.04, 35.36], [-4.15, -6.71, 34.3], [-4.71, -8.36, 33.0], [-5.93, -7.04, 31.74], [-4.15, -6.7, 30.75], [-3.62, -5.1, 44.41], [-2.39, -6.39, 42.19], [-1.83, -4.74, 41.03], [-3.6, -5.06, 39.89], [-2.38, -6.37, 37.65], [-3.6, -5.06, 35.36], [-1.83, -4.74, 34.29], [-2.38, -6.37, 33.02], [-3.59, -5.04, 31.72], [-1.88, -4.72, 30.52], [-1.3, -3.12, 44.41], [-6.71, 0.52, 42.19], [-6.15, 2.17, 41.03], [-1.28, -3.09, 39.89], [-6.69, 0.54, 37.65], [-1.27, -3.09, 35.36], [-6.14, 2.17, 34.29], [-6.72, 0.51, 33.01], [-1.29, -3.12, 31.73], [-6.15, 2.11, 30.75], [-5.62, 3.78, 44.41], [-4.38, 2.49, 42.19], [-7.15, -5.72, 41.03], [-5.6, 3.82, 39.89], [-4.37, 2.51, 37.65], [-5.59, 3.82, 35.36], [-7.14, -5.73, 34.29], [-4.36, 2.49, 33.01], [-5.57, 3.81, 31.66], [-7.09, -5.74, 30.62], [-4.29, -2.14, 44.41], [-3.05, -3.43, 42.19], [-2.5, -1.78, 41.03], [-4.27, -2.1, 39.89], [-3.04, -3.41, 37.65], [-4.26, -2.1, 35.36], [-2.49, -1.77, 34.3], [-3.04, -3.42, 33.01], [-4.27, -2.09, 31.71], [-2.46, -1.78, 30.74], [-1.96, -0.16, 44.41], [-0.73, -1.45, 42.19], [-3.49, -9.67, 41.03], [-1.94, -0.13, 39.89], [-0.72, -1.44, 37.65], [-1.94, -0.13, 35.36], [-3.49, -9.68, 34.29], [-0.71, -1.45, 33.01], [-1.92, -0.12, 31.67], [-0.15, 0.17, 30.5]], "largest_force_eV_per_A": 0.038}, "run_times": ["structure search with the learned potential PET-MAD and D3 (260 atoms): 561 s on 16 vCPUs (AMD EPYC).", "r²SCAN+rVV10 potentials and edges of a bulk crystal in our DFT code (8 atoms): 4 s on 16 vCPUs (AMD EPYC).", "HSE06 band edges of a bulk crystal in our DFT code (8 atoms): 5 s on 16 vCPUs (AMD EPYC).", "r²SCAN+rVV10 relaxation of a slab in our DFT code, 7 runs (100 to 260 atoms): 58 to 639 s each on 16 vCPUs (AMD EPYC, Intel Xeon).", "r²SCAN+rVV10 single point of a slab in our DFT code, 3 runs (260 atoms): 299 to 538 s each on 60 vCPUs (Intel Xeon).", "r²SCAN+rVV10 single point of a slab in our DFT code, 4 runs (100 to 160 atoms): 104 to 212 s each on 16 vCPUs (AMD EPYC)."]}